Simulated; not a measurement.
{"series": "Pairs of an interstitial N with a defect on a site of Al in wurtzite AlN, at the charge +2", "what_changes": "the partner", "about": "These values are gathered from the members' own records, and the series may have further members that aren't given here. A pair of members is compared in the methods that have both. The methods disagree on it if two put it in opposite orders, each by more than any stated margin, and it's otherwise too close to tell if one is within that margin. Signs are counted likewise. A percentage is null where the mean size is within the margin. Agreement between methods doesn't show that they're right.", "quantities": [{"quantity": "the relaxation volume with the Fermi level tied to the conduction band's edge, in Å³", "methods_and_checks": ["Plane-wave PAW DFT, from supercells' stresses, with each method on its own lattice. Against measurements, and as a share of their mean size, HSE06 missed the volumes of 12 dopants in Si, Ge, GaAs and diamond by 20% on average, the pressure shifts of 16 levels in Si, Ge, GaAs and InP by 19%, and the traceless dipoles of 6 defects in Si and diamond by 26%, with every clear sign right. Most of those levels' shifts are largely the band's own. No other host was checked, and so no oxide or nitride."], "members": [{"member": "Ga on a site of Al", "HSE06": 28.4, "DD-r²SCAN": 28.1, "r²SCAN": 28.0}, {"member": "Si on a site of Al", "note": "In the search this pair lay above its separated parts at every Fermi level, so it isn't bound, and would last only while they can't move.", "HSE06": 23.2, "DD-r²SCAN": 23.1, "r²SCAN": 23.0}], "agreement": {"margin": 0.7, "all methods": {"on_each_member's_sign": {"agree": 2, "disagree": 0}, "on_each_pair's_order": {"agree": 1, "disagree": 0}}, "DD-r²SCAN against HSE06": {"on_each_member's_sign": {"agree": 2, "disagree": 0}, "on_each_pair's_order": {"agree": 1, "disagree": 0}, "mean_difference": -0.2, "mean_absolute_difference_as_percent_of_the_mean_size": 0.8, "mean_absolute_difference_in_changes_between_members_as_percent_of_their_mean_size": 3.8}, "r²SCAN against HSE06": {"on_each_member's_sign": {"agree": 2, "disagree": 0}, "on_each_pair's_order": {"agree": 1, "disagree": 0}, "mean_difference": -0.3, "mean_absolute_difference_as_percent_of_the_mean_size": 1.2, "mean_absolute_difference_in_changes_between_members_as_percent_of_their_mean_size": 3.8}}}]}